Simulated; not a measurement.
{"formula": "Ba3As2S8", "space_group": "P2_1/c", "property": "orbital make-up of the electronic states", "method": {"name": "r²SCAN+rVV10, with Löwdin's projections of the states", "program": "our DFT code", "known_error": "In our tests on 61 crystals, our DFT code and VASP agreed within 0.05 eV on a centre and 1 point on a share nine times in ten, but another choice of orbitals often changes a share by 10 to 60% of itself, and typically moves a centre by 0.1 eV, or by 0.3 for an early metal's d and 0.7 for a metal's p."}, "notes": ["Our DFT code projects the states on free atoms' orbitals, made orthogonal by Löwdin's method, and our own script averages over energy, so counts and shares are approximate.", "A shell's centre is the mean energy of the middle 80% of its filled states, over all its element's atoms, and its marks are the means around their 10% and 90% points. Its count includes its share of the bonds, so a formally empty shell has one too.", "Energies are from the valence-band top, and states are counted down to −17 eV. A shell may have gaps between its marks, so its centre is a mean and needn't be a level. Weight in a distant band can pull a mark far out, and the centre too.", "The shares of the highest filled and the lowest empty state are means over any states that are degenerate with them. Those within 0.3 eV can differ, since a flatter band nearby can outweigh that state.", "The rest of the states lies in shells that aren't named, such as most elements' outer s, or in no orbital, as between the atoms. Most metals' empty p shells aren't projected on, so their neighbours' counts and shares take in part of that weight.", "The empty d shell of Ba is projected on for the shares, and not for the counts.", "The d shell of Ba is wide enough to take in part of the neighbours' states, so its weight in the filled states can be too high.", "These states are calculated without spin–orbit coupling, which would split Ba 5p.", "The remaining notes are on the crystal's structure and ground state.", "The gap in r²SCAN+rVV10 is typically 20 to 30% too narrow, by our tests."], "caution": "The crystal's structure or ground state is in some doubt; see the notes after the results.", "structure": {"cell": {"a": 17.508, "b": 6.679, "c": 11.896, "beta": 90.21}, "sites": [["Ba", "4e", 0.0731, 0.0171, 0.3288], ["Ba", "4e", 0.2467, 0.5621, 0.4727], ["Ba", "4e", 0.4259, 0.5126, 0.1519], ["As", "4e", 0.1412, 0.5138, 0.1673], ["As", "4e", 0.3581, 0.046, 0.3315], ["S", "4e", 0.0821, 0.5113, 0.3279], ["S", "4e", 0.0815, 0.733, 0.0651], ["S", "4e", 0.1206, 0.2242, 0.0932], ["S", "4e", 0.2457, 0.0811, 0.4039], ["S", "4e", 0.2539, 0.6317, 0.1998], ["S", "4e", 0.3764, 0.0495, 0.1518], ["S", "4e", 0.4091, 0.7287, 0.8961], ["S", "4e", 0.4268, 0.2119, 0.8988]], "relaxed_in": "r²SCAN+rVV10", "starting_structure": "a guess, made by putting other elements into another crystal's structure, and relaxing or resizing it with learned potentials"}, "values": {"filled_shells": {"Ba 5p": {"electrons_per_atom": 6.0, "centre_eV": -12.02, "lower_mark_eV": -12.7, "upper_mark_eV": -11.5}, "As 4s": {"electrons_per_atom": 1.4, "centre_eV": -12.84, "lower_mark_eV": -15.4, "upper_mark_eV": -8.0}, "As 4p": {"electrons_per_atom": 2.8, "centre_eV": null, "lower_mark_eV": null, "upper_mark_eV": -3.7}, "S 3p": {"electrons_per_atom": 4.8, "centre_eV": -1.86, "lower_mark_eV": -5.1, "upper_mark_eV": -0.5}}, "shares_within_0.3_eV_of_the_valence_band_top_percent": {"S 3p": 94, "Ba 5d": 3, "the rest": 2}, "shares_within_0.3_eV_of_the_conduction_band_bottom_percent": {"S 3p": 56, "As 4s": 27, "Ba 5d": 7, "As 4p": 1, "the rest": 10}, "shares_of_the_highest_filled_state_percent": {"S 3p": 97, "Ba 5d": 2, "the rest": 2}, "shares_of_the_lowest_empty_state_percent": {"S 3p": 56, "As 4s": 27, "Ba 5d": 7, "the rest": 10}}, "ground_state": {"method": "r²SCAN+rVV10", "program": "our DFT code", "energy_above_hull_meV_per_atom": 0, "magnetic_order": "none"}, "notes_on_the_results": {"notes": ["Part of As 4p lies far down, among the s bands, which pull its lower mark down to −12.7 eV, and can pull its centre too, which comes out at −6.76 eV, so neither is given as a value.", "The highest energy at which Ba 5p holds most of the states is −11.25 eV, and the next band begins 2.50 eV above that.", "The remaining notes are on the crystal's structure and ground state.", "Learned potentials relaxed some other structures of this formula and put them higher, and DFT didn't calculate them, so one may still be lower."]}, "run_times": {"this_property": ["Our DFT code, r²SCAN+rVV10 single point with density of states, 2 runs (52 atoms, 36 k-points, 180-point k-mesh for the density of states): 6.3 to 7.1 min each on 16 vCPUs (AMD EPYC).", "Of these, the runs added for the analysis of the shells (methods run: r²SCAN+rVV10) used 1.9 vCPU-hours.", "Of these, the runs added for the analysis of the band edges (methods run: r²SCAN+rVV10) used 1.7 vCPU-hours.", "A calculation may also rest on runs that weren't added for it."]}}